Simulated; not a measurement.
{"series": "Core-level shifts of the host's atoms around a guest on a site of O next to an interstitial H in cuprite Cu₂O", "what_changes": "the guest and the charge, and with them at times the shape or the kind of site", "about": "These values are gathered from the members' own records, and the series may have further members that aren't given here. A pair of members is compared in the methods that have both. The methods disagree on it if two put it in opposite orders, each by more than any stated margin, and it's otherwise too close to tell if one is within that margin. Signs are counted likewise. A percentage is null where the mean size is within the margin. Agreement between methods doesn't show that they're right.", "quantities": [{"quantity": "the Cu 2p shift of the defect's own Cu, or else of the one whose bonds it changes most, or if our count of bonds finds none, of the one within 5.5 Å that has the largest initial-state shift, against its own site in the perfect crystal (or, if it's on none, the mean of the sites), in eV", "methods_and_checks": ["Each is a ΔSCF shift in VASP, with a whole core hole, on r²SCAN's structure in a cell of 120 sites, and is positive for a higher binding energy. A small v is a vacancy. This method missed its lab check: r²SCAN's shifts of hosts' atoms were a mean 56% off those measured for the same bonds at surfaces, at interfaces and in films, mostly too large at charged defects and too small at neutral ones, and its shifts of guests were 89% off. That of Si–H in silicon had the wrong sign, and no metal's line was checked."], "members": [{"member": "Cl_O–H_i(-2)", "note": "The Cu is on or near a site of its own, 1.4 Å from the nearest part of the defect, and has 1 H at 1.76 Å, 1 O at 2.04 Å and 4 Cu at 2.45 to 2.64 Å.", "r²SCAN": -0.96, "HSE06": -0.99, "PBEsol": -0.92}, {"member": "Cl_O–H_i(0)", "note": "The Cu is part of the defect itself, on no site of Cu's own or sharing one, and has 1 O at 1.96 Å, 1 Cl at 2.19 Å and 2 Cu at 2.41 to 2.52 Å. Another Cu's initial-state shift in r²SCAN is the other way, +0.54 eV against this one's -0.58.", "r²SCAN": -0.14, "HSE06": -0.08, "PBEsol": -0.14}, {"member": "N_O–H_i(0)", "note": "The Cu is on or near a site of its own, 1.9 Å from the nearest part of the defect, and has 1 N at 1.87 Å and 1 O at 1.88 Å.", "r²SCAN": 0.14, "HSE06": 0.13, "PBEsol": 0.15}], "agreement": {"margin": 0.1, "all methods": {"on_each_member's_sign": {"agree": 2, "disagree": 0, "too_close_to_tell": 1}, "on_each_pair's_order": {"agree": 3, "disagree": 0}}, "HSE06 against r²SCAN": {"on_each_member's_sign": {"agree": 2, "disagree": 0, "too_close_to_tell": 1}, "on_each_pair's_order": {"agree": 3, "disagree": 0}, "mean_difference": 0.00667, "mean_absolute_difference_as_percent_of_the_mean_size": 8.1, "mean_absolute_difference_in_changes_between_members_as_percent_of_their_mean_size": 8.2}, "PBEsol against r²SCAN": {"on_each_member's_sign": {"agree": 3, "disagree": 0}, "on_each_pair's_order": {"agree": 3, "disagree": 0}, "mean_difference": 0.0167, "mean_absolute_difference_as_percent_of_the_mean_size": 4.0, "mean_absolute_difference_in_changes_between_members_as_percent_of_their_mean_size": 3.6}}}, {"quantity": "the O 1s shift of any O that is bonded to H, or else of the defect's own O, or else of the one whose bonds it changes most, or if our count of bonds finds none, of the one within 5.5 Å that has the largest initial-state shift, against its own site in the perfect crystal (or, if it's on none, the mean of the sites), in eV", "methods_and_checks": ["Each is a ΔSCF shift in VASP, with a whole core hole, on r²SCAN's structure in a cell of 120 sites, and is positive for a higher binding energy. A small v is a vacancy. This method missed its lab check: r²SCAN's shifts of hosts' atoms were a mean 56% off those measured for the same bonds at surfaces, at interfaces and in films, mostly too large at charged defects and too small at neutral ones, and its shifts of guests were 89% off. That of Si–H in silicon had the wrong sign, and no metal's line was checked."], "members": [{"member": "Cl_O–H_i(-2)", "note": "The O is part of the defect itself, on no site of O's own or sharing one, and has 5 Cu at 1.86 to 2.34 Å. It was chosen for its initial-state shift.", "r²SCAN": -2.54, "HSE06": -2.78, "PBEsol": -2.42}, {"member": "Cl_O–H_i(0)", "note": "The O is on or near a site of its own, 2.0 Å from the nearest part of the defect, and has 4 Cu at 1.82 to 1.96 Å. It was chosen for its initial-state shift. Another O's initial-state shift in r²SCAN is the other way, +0.30 eV against this one's -0.37.", "r²SCAN": -0.46, "HSE06": -0.48, "PBEsol": -0.45}, {"member": "N_O–H_i(0)", "note": "The O is on or near a site of its own, 3.3 Å from the nearest part of the defect, and has 4 Cu at 1.83 to 1.87 Å. It was chosen for its initial-state shift.", "r²SCAN": -0.12, "HSE06": -0.14, "PBEsol": -0.12}], "agreement": {"margin": 0.1, "all methods": {"on_each_member's_sign": {"agree": 3, "disagree": 0}, "on_each_pair's_order": {"agree": 3, "disagree": 0}}, "HSE06 against r²SCAN": {"on_each_member's_sign": {"agree": 3, "disagree": 0}, "on_each_pair's_order": {"agree": 3, "disagree": 0}, "mean_difference": -0.0933, "mean_absolute_difference_as_percent_of_the_mean_size": 9.0, "mean_absolute_difference_in_changes_between_members_as_percent_of_their_mean_size": 9.1}, "PBEsol against r²SCAN": {"on_each_member's_sign": {"agree": 3, "disagree": 0}, "on_each_pair's_order": {"agree": 3, "disagree": 0}, "mean_difference": 0.0433, "mean_absolute_difference_as_percent_of_the_mean_size": 4.2, "mean_absolute_difference_in_changes_between_members_as_percent_of_their_mean_size": 5.0}}}]}